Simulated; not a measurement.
{"series": "Diffusion of Ti in place of Ru, with one Ru vacancy, along interfaces of RuAl (CsCl type)", "what_changes": "the liner or cap", "about": "These values are gathered from the members' own records, and the series may have further members that aren't given here. A pair of members is compared in the methods that have both. The methods disagree on it if two put it in opposite orders, each by more than any stated margin, and it's otherwise too close to tell if one is within that margin. Signs are counted likewise. A percentage is null where the mean size is within the margin. Agreement between methods doesn't show that they're right.", "quantities": [{"quantity": "migration barrier in the easiest direction, in eV"}, {"quantity": "segregation energy of the lowest state, in eV (negative where it's bound)"}, {"quantity": "migration barrier in the easiest direction less the perfect crystal's, in eV"}, {"quantity": "activation energy of that mover's dilute flux in the easiest direction less the perfect crystal's, in eV (with the segregation energy counted)"}]}